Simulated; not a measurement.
{"material": "Ia-3 In₂O₃(100) on Fm-3m PbTe(100)", "family": "junctions of semiconductors and insulators", "design": {"substrate": "PbTe", "film": "In2O3", "fit": 1}, "method": "One abrupt interface between two stoichiometric slabs in vacuum, at 0 K, with the film strained to the substrate. Indices are on the axes of each space group's standard setting. Each crystal was relaxed beforehand in r²SCAN+rVV10 in VASP. The learned potential PET-MAD ranked its faces and endings, and with D3 chose the arrangement, and but for magnetic metals and some other magnets set the film's thinning and inner displacements and each slab's far face, which DFT holds as they are. r²SCAN+rVV10 in our DFT code (PAW, 480 eV, dipole correction) relaxed up to 6 Å on each side of the interface, and the same atoms of each slab alone, for up to three pairs of endings. The values are those of the pair with the highest work of separation less the cost of its two cuts, which is the potential's less what the bare slabs gain in DFT. That pair's bare film is then compared, by its shape, with a table, made once beforehand, of the substrates that this library's calculations relaxed for the same cut of its face. Here the most like of them lies clearly above the lowest in a cell that tiles this one, of those with no more paired anions. So the film is also started from that lowest slab, strained to fit, and relaxed and run in the same way as the search's. It ends 0.36 J/m² lower, so the work of separation, the film's bare levels and the dipole are that film's. The field that carries the film's band edges to the interface in the joined cell is still fitted with the search's own film. Band edges are those of the unstrained bulk crystals in HSE06, plus any spin–orbit shift, lined up by the atoms' potentials in each slab's middle, and followed to the interface along any field there. The spin–orbit shifts of PbTe are HSE06's own, on that build. They're how far the whole zone's edges move, against the mean potential, when the coupling is turned on. The spin–orbit shifts of In₂O₃ are from r²SCAN in VASP.", "check_against_measurements": {"summary": "The valence offsets were compared with published measurements on 103 pairs, whatever face was measured, and the conduction offsets on 40, many of them derived from measured gaps. They were 0.91 and 0.93 eV off (root mean square). Half of the valence offsets were within 0.38 eV, but 19 missed by over 1 eV, and the worst by 3.9 eV. Sorted afterwards, those with a face that is said to be made neutral by a partly filled plane, or with a warning of a field, did no better than predicting no change, and those with a gap of over 6 eV were about 1.2 eV off. The work and the dipole are unchecked. About a fifth of the library was added after this comparison: most of its magnets, ordered alloys and semimetals, every crystal of over 24 atoms, and those with Pr, Nd or a noble gas.", "properties": {"valence offset": {"bar": "missed, with a mean error in a change of 0.92 eV, against a bar of 0.35 and 1.76 for predicting no change", "least_change_taken_as_resolved": "0.95 eV"}, "conduction offset": {"bar": "missed, with a mean error in a change of 0.70 eV, against a bar of 0.35 and 1.42 for predicting no change", "least_change_taken_as_resolved": "0.95 eV"}}}, "known_limit": "Our DFT code often warns that a k-mesh, which is shifted off Γ, lacks the crystal's symmetry. For 107 bulk crystals with that warning, the HSE06 gaps were within 0.1 eV of VASP's. Its effect on the slabs is untested.", "warnings": ["Only those faces of In₂O₃ that have small cells were tried, so it may have one of lower energy.", "Nothing tests how far the two crystals would react in time, or whether this interface could be grown. Other faces, endings or oxygen contents can give very different values."], "caution": "Some of these results are doubtful; see the notes after them.", "substrate": {"formula": "PbTe", "space_group": "Fm-3m", "lattice_lengths_A": [6.508, 6.508, 6.508], "face": "(100)", "cells_in_the_ending": 1, "outer_planes_before_relaxing": "PbTe, PbTe at 3.3 Å", "on_the_relaxed_bare_face": "each element's outermost atom lies at a depth of 0.0 Å for Te and 0.2 Å for Pb", "hse06_gap_eV": 0.2, "r2scan_rvv10_gap_without_spin_orbit_coupling_eV": 1.03, "spin_orbit_coupling_included": true, "bare_ionisation_energy_eV": 4.71, "bare_electron_affinity_eV": 4.51}, "film": {"formula": "In2O3", "space_group": "Ia-3", "lattice_lengths_A": [10.15, 10.15, 10.15], "face": "(100)", "cells_in_the_ending": 1, "outer_planes_before_relaxing": "O, In₂ at 1.2 Å, In₂ at 1.5 Å, O₇ at 2.4 Å (the cut goes through a plane of O₈, and leaves it partly filled, with O)", "on_the_relaxed_bare_face": "each element's outermost atom lies at a depth of 0.0 Å for O and 1.2 Å for In", "note": "The lattice lengths are the unstrained crystal's, and the bare levels the strained film's.", "hse06_gap_eV": 2.6, "r2scan_rvv10_gap_without_spin_orbit_coupling_eV": 1.61, "spin_orbit_coupling_included": true, "bare_ionisation_energy_eV": 8.29, "bare_electron_affinity_eV": 5.69}, "fit": "1 cell of In₂O₃(100) on 5 of PbTe(100), with [010] along [01-3], in 105.9 Å² and 230 atoms; the film is strained by +1.4% and +1.4% in the plane and −1.3% along its normal", "values": {"valence_offset_eV": -2.83, "conduction_offset_eV": -0.43, "work_of_separation_J_per_m2": 0.94, "shortest_distance_across_A": 2.26, "interface_dipole_eV": 0.75, "alignment": "a broken gap (type III), with the lower conduction edge in In₂O₃ and the higher valence edge in PbTe"}, "standard_errors": {"valence_offset_eV": 0.2, "conduction_offset_eV": 0.2, "interface_dipole_eV": 0.2}, "definitions": {"valence_offset_eV": "The film's valence edge less the substrate's.", "conduction_offset_eV": "The film's conduction edge less the substrate's.", "work_of_separation_J_per_m2": "The energy to part the interface into two relaxed slabs, with the film still strained.", "shortest_distance_across_A": "The shortest distance between an atom of the substrate and one of the film.", "interface_dipole_eV": "How far joining raises the film's levels against the substrate's, from where a common vacuum level puts them.", "standard_errors": "Rough allowances for tied endings, a field in a slab, charge in r²SCAN's bands or a semimetal's gap on the k-mesh. They aren't statistical, and leave out the method's own error."}, "search": ["the learned potential PET-MAD, with D3's dispersion, relaxed 32 placings of 2 pairs of endings, and has a work of separation of 1.38 J/m² for this one, against its own bare slabs", "PbTe ends, before relaxing and in one cell of its face, in PbTe, PbTe at 3.3 Å", "In₂O₃ ends, before relaxing and in one cell of its face, in O, In₂ at 1.2 Å, In₂ at 1.5 Å, O₇ at 2.4 Å (the cut goes through a plane of O₈, and leaves it partly filled, with O)"], "other_endings": ["with In₂O₃ ending in O₂, In₂ at 1.2 Å, In₂ at 1.5 Å, O₆ at 2.3 Å (the cut goes through a plane of O₈, and leaves it partly filled, with O₂), the search's own cells rank 0.39 J/m² behind in the same DFT, and that pair was taken no further"], "bonding": "shortest distance across 2.26 Å (O–Pb, the film's atom first); contacts within 1.17 times their covalent radii and 0.7 Å of both atoms' shortest: O–Pb 4.7 per nm² at 2.26–2.46 Å, In–Te 4.7 per nm² at 2.78–3.22 Å", "structure": {"cell_A": [[4.602, 9.203, 0.0], [-9.203, 4.602, 0.0], [0.0, 0.0, 56.0]], "symbols": "Pb Te Pb Te Pb Te Pb Te Pb Te Pb Te Pb Te Pb Te Pb Te Pb Te Pb Te Pb Te Pb Te Pb Te Pb Te Pb Te Pb Te Pb Te Pb Te Pb Te Pb Te Pb Te Pb Te Pb Te Pb Te Pb Te Pb Te Pb Te Pb Te Pb Te Pb Te Pb Te Pb Te Pb Te Pb Te O In In In In O O O O O O O O O O O In In In In In In In In O O O O O O O O O O O O In In In In In In In In O O O O O O O O O O O O In In In In In In In In O O O O O O O O O O O O In In In In In In In In O O O O O O O O O O O O In In In In In In In In O O O O O O O O O O O O In In In In In In In In O O O O O O O O O O O O In In In In In In In In O O O O O O O O O O O In In In In O", "substrate_atoms": 70, "positions_from_the_learned_potential_A": [[-4.61, 4.61, 6.76], [-2.31, 6.9, 6.61], [-2.3, 6.9, 9.73], [-4.6, 4.6, 9.83], [-4.6, 4.6, 13.13], [-2.3, 6.9, 13.13], [-2.3, 6.9, 16.38], [-4.6, 4.6, 16.38], [-4.6, 4.6, 19.63], [-2.3, 6.9, 19.63], [-2.24, 6.89, 23.1], [-4.59, 4.58, 23.06], [-4.84, 5.0, 26.33], [-1.95, 6.72, 26.36], [-4.61, 9.21, 6.76], [-2.31, 11.51, 6.61], [-2.3, 11.5, 9.73], [-4.6, 9.2, 9.83], [-4.6, 9.2, 13.13], [-2.3, 11.5, 13.13], [-2.3, 11.5, 16.38], [-4.6, 9.2, 16.38], [-4.6, 9.2, 19.63], [-2.3, 11.5, 19.63], [-2.27, 11.5, 22.82], [-4.58, 9.17, 22.73], [-5.23, 9.42, 27.98], [-2.88, 10.67, 25.8], [-0.01, 0.01, 6.76], [-6.91, 6.9, 6.61], [-6.9, 6.9, 9.73], [-4.6, 13.8, 9.83], [0.0, 0.0, 13.13], [-6.9, 6.9, 13.13], [-6.9, 6.9, 16.38], [0.0, 0.0, 16.38], [0.0, 0.0, 19.63], [-6.9, 6.9, 19.63], [-6.88, 7.0, 22.93], [-4.57, 13.77, 22.77], [-4.23, 13.59, 25.86], [-6.94, 7.14, 26.01], [-0.01, 4.61, 6.76], [2.3, 6.9, 6.61], [2.3, 6.9, 9.73], [-0.0, 4.6, 9.83], [0.0, 4.6, 13.13], [2.3, 6.9, 13.13], [2.3, 6.9, 16.38], [0.0, 4.6, 16.38], [0.0, 4.6, 19.63], [2.3, 6.9, 19.63], [2.38, 6.79, 23.01], [0.01, 4.6, 22.8], [0.3, 4.33, 28.13], [2.34, 7.06, 26.52], [-0.01, 9.21, 6.76], [-2.31, 2.3, 6.61], [-2.3, 2.3, 9.73], [-0.0, 9.2, 9.83], [0.0, 9.2, 13.13], [-2.3, 2.3, 13.13], [-2.3, 2.3, 16.38], [0.0, 9.2, 16.38], [0.0, 9.2, 19.63], [-2.3, 2.3, 19.63], [-2.21, 2.33, 23.17], [0.05, 9.17, 22.8], [-0.09, 9.35, 25.79], [-2.25, 2.2, 26.28], [-4.08, 5.03, 49.39], [0.3, 4.48, 47.81], [-4.09, 6.63, 48.18], [-5.43, 10.25, 47.65], [-3.54, 3.61, 48.0], [-5.48, 8.16, 47.74], [-5.35, 2.75, 47.23], [-1.61, 4.8, 47.71], [3.32, 7.62, 47.34], [0.76, 2.62, 47.15], [-2.59, 7.54, 47.13], [0.27, 8.52, 47.15], [-2.62, 2.05, 46.94], [-3.69, 10.66, 46.67], [-3.99, 5.21, 46.52], [1.84, 5.31, 46.81], [-2.08, 5.85, 45.83], [0.15, 10.31, 46.14], [-4.45, 12.45, 45.78], [-6.76, 7.84, 45.9], [1.5, 7.37, 46.02], [-5.58, 4.14, 45.71], [-3.25, 8.87, 45.72], [-0.94, 2.38, 45.81], [-1.58, 9.74, 44.87], [-0.48, 0.53, 44.94], [-0.14, 6.25, 44.98], [-6.08, 6.07, 44.93], [3.21, 7.06, 44.55], [-5.19, 8.74, 44.66], [-1.8, 3.99, 44.62], [-4.58, 2.74, 44.49], [0.81, 3.03, 44.44], [1.04, 8.84, 44.46], [-2.78, 7.25, 44.3], [-2.74, 12.84, 44.56], [-7.85, 5.66, 43.69], [-0.8, 8.01, 43.7], [-1.72, 11.24, 43.35], [-4.68, 6.96, 43.37], [-0.07, 4.69, 43.4], [2.8, 8.93, 43.34], [-3.19, 3.36, 43.03], [-5.54, 10.23, 43.04], [1.9, 10.54, 42.3], [1.77, 4.86, 42.3], [-3.59, 11.05, 42.3], [-3.73, 5.37, 42.3], [-0.54, 6.5, 42.2], [-1.29, 9.41, 42.2], [-0.0, 0.48, 42.2], [-6.43, 6.23, 42.2], [-4.78, 8.53, 41.82], [-1.39, 3.8, 41.81], [2.95, 7.39, 41.82], [-5.04, 2.91, 41.81], [-4.36, 12.56, 40.88], [-6.67, 7.96, 40.88], [-2.06, 5.66, 40.88], [0.24, 10.26, 40.88], [-5.36, 4.81, 40.87], [1.24, 6.5, 40.88], [-1.06, 1.9, 40.88], [-3.06, 9.41, 40.88], [0.65, 2.79, 39.94], [-2.74, 7.51, 39.94], [-7.08, 3.92, 39.94], [0.91, 8.4, 39.94], [-3.59, 4.81, 39.56], [-2.84, 1.9, 39.56], [-4.12, 10.83, 39.56], [2.3, 5.08, 39.56], [-1.43, 9.97, 39.46], [-5.89, 6.45, 39.45], [4.07, 9.46, 39.45], [-0.4, 5.94, 39.46], [-0.91, 7.96, 38.71], [-7.82, 5.66, 38.71], [0.55, 4.36, 38.37], [2.23, 9.26, 38.37], [-2.37, 11.56, 38.37], [-4.06, 6.65, 38.37], [-5.52, 10.26, 38.03], [-3.21, 3.36, 38.03], [-5.0, 8.24, 37.29], [-0.53, 11.76, 37.29], [-1.29, 4.15, 37.29], [3.17, 7.67, 37.29], [-7.44, 4.2, 37.19], [1.01, 2.51, 37.19], [-2.3, 7.38, 37.19], [0.48, 8.53, 37.19], [-2.48, 1.62, 36.81], [-3.69, 10.7, 36.81], [-3.95, 5.09, 36.81], [1.86, 5.21, 36.8], [-2.06, 5.66, 35.87], [0.24, 10.26, 35.87], [-4.36, 12.56, 35.87], [-6.67, 7.96, 35.87], [1.54, 7.11, 35.87], [-5.67, 4.2, 35.87], [-3.37, 8.8, 35.87], [-0.76, 2.51, 35.87], [-1.65, 9.69, 34.93], [-0.44, 0.61, 34.93], [-0.18, 6.22, 34.93], [-5.99, 6.1, 34.93], [3.31, 7.11, 34.55], [-5.14, 8.8, 34.55], [-1.82, 3.93, 34.55], [-4.6, 2.78, 34.55], [0.87, 3.07, 34.45], [1.01, 8.75, 34.45], [-2.83, 7.16, 34.45], [-2.7, 12.84, 34.45], [-7.85, 5.65, 33.75], [-0.89, 7.98, 33.74], [-1.74, 11.26, 33.38], [-4.69, 6.99, 33.4], [-0.04, 4.66, 33.4], [2.85, 8.94, 33.39], [-3.19, 3.32, 33.05], [-5.55, 10.24, 33.05], [1.91, 10.54, 32.32], [1.76, 4.82, 32.23], [-3.61, 11.02, 32.31], [-3.75, 5.38, 32.18], [-0.42, 6.55, 32.24], [-1.23, 9.45, 32.16], [-0.02, 0.46, 32.15], [-6.48, 6.27, 32.27], [-4.8, 8.53, 31.81], [-1.4, 3.84, 31.8], [2.91, 7.36, 31.77], [-4.98, 2.92, 31.79], [-4.42, 12.48, 30.89], [-6.67, 7.92, 30.85], [-2.0, 5.8, 31.07], [0.3, 10.25, 30.84], [-5.5, 4.83, 31.04], [1.26, 6.43, 30.78], [-1.06, 1.9, 30.88], [-3.05, 9.39, 30.94], [0.64, 2.65, 29.82], [-2.65, 7.53, 30.08], [-7.1, 3.81, 30.12], [0.86, 8.3, 29.7], [-2.74, 1.77, 29.59], [-4.06, 10.74, 29.51], [2.22, 4.95, 29.43], [-1.29, 10.0, 29.34], [-5.81, 6.35, 29.58], [4.2, 9.25, 29.29], [-0.5, 5.84, 29.56], [-1.06, 7.86, 28.78], [-7.65, 5.56, 28.87], [2.32, 9.29, 28.39], [-2.35, 11.57, 28.48], [-6.89, 4.21, 27.45]], "relaxed_positions_A": [[-4.61, 4.61, 6.76], [-2.31, 6.9, 6.61], [-2.3, 6.9, 9.73], [-4.6, 4.6, 9.83], [-4.6, 4.6, 13.13], [-2.3, 6.9, 13.13], [-2.3, 6.9, 16.38], [-4.6, 4.6, 16.38], [-4.6, 4.6, 19.63], [-2.3, 6.9, 19.63], [-2.29, 6.89, 22.88], [-4.61, 4.58, 23.12], [-4.84, 5.01, 26.36], [-1.88, 6.7, 26.38], [-4.61, 9.21, 6.76], [-2.31, 11.51, 6.61], [-2.3, 11.5, 9.73], [-4.6, 9.2, 9.83], [-4.6, 9.2, 13.13], [-2.3, 11.5, 13.13], [-2.3, 11.5, 16.38], [-4.6, 9.2, 16.38], [-4.6, 9.2, 19.63], [-2.3, 11.5, 19.63], [-2.29, 11.5, 22.79], [-4.6, 9.17, 22.78], [-5.23, 9.43, 27.93], [-2.92, 10.62, 25.82], [-0.01, 0.01, 6.76], [-6.91, 6.9, 6.61], [-6.9, 6.9, 9.73], [-4.6, 13.8, 9.83], [0.0, 0.0, 13.13], [-6.9, 6.9, 13.13], [-6.9, 6.9, 16.38], [0.0, 0.0, 16.38], [0.0, 0.0, 19.63], [-6.9, 6.9, 19.63], [-6.9, 7.01, 22.88], [-4.59, 13.77, 22.79], [-4.3, 13.63, 25.83], [-6.95, 7.14, 26.06], [-0.01, 4.61, 6.76], [2.3, 6.9, 6.61], [2.3, 6.9, 9.73], [-0.0, 4.6, 9.83], [0.0, 4.6, 13.13], [2.3, 6.9, 13.13], [2.3, 6.9, 16.38], [0.0, 4.6, 16.38], [0.0, 4.6, 19.63], [2.3, 6.9, 19.63], [2.35, 6.79, 22.88], [-0.0, 4.62, 22.86], [0.3, 4.37, 28.06], [2.33, 7.07, 26.53], [-0.01, 9.21, 6.76], [-2.31, 2.3, 6.61], [-2.3, 2.3, 9.73], [-0.0, 9.2, 9.83], [0.0, 9.2, 13.13], [-2.3, 2.3, 13.13], [-2.3, 2.3, 16.38], [0.0, 9.2, 16.38], [0.0, 9.2, 19.63], [-2.3, 2.3, 19.63], [-2.22, 2.36, 23.09], [0.04, 9.17, 22.8], [-0.12, 9.32, 25.77], [-2.16, 2.21, 26.29], [-4.08, 5.03, 49.39], [0.3, 4.48, 47.81], [-4.09, 6.63, 48.18], [-5.43, 10.25, 47.65], [-3.53, 3.62, 48.0], [-5.47, 8.16, 47.74], [-5.34, 2.75, 47.23], [-1.61, 4.8, 47.71], [3.32, 7.63, 47.34], [0.76, 2.62, 47.15], [-2.59, 7.54, 47.13], [0.28, 8.52, 47.15], [-2.62, 2.06, 46.94], [-3.69, 10.66, 46.66], [-3.98, 5.21, 46.52], [1.85, 5.31, 46.81], [-2.08, 5.86, 45.83], [0.16, 10.31, 46.14], [-4.44, 12.45, 45.78], [-6.76, 7.85, 45.9], [1.5, 7.37, 46.02], [-5.57, 4.14, 45.7], [-3.24, 8.87, 45.72], [-0.93, 2.38, 45.81], [-1.57, 9.74, 44.87], [-0.47, 0.54, 44.94], [-0.14, 6.25, 44.97], [-6.08, 6.07, 44.93], [3.22, 7.06, 44.55], [-5.19, 8.75, 44.66], [-1.8, 3.99, 44.62], [-4.57, 2.74, 44.49], [0.82, 3.03, 44.44], [1.04, 8.85, 44.46], [-2.78, 7.25, 44.3], [-2.74, 12.84, 44.56], [-7.85, 5.66, 43.69], [-0.79, 8.01, 43.7], [-1.72, 11.24, 43.35], [-4.68, 6.96, 43.37], [-0.07, 4.69, 43.4], [2.81, 8.93, 43.34], [-3.18, 3.36, 43.03], [-5.53, 10.23, 43.04], [1.91, 10.54, 42.29], [1.77, 4.86, 42.3], [-3.59, 11.06, 42.3], [-3.72, 5.37, 42.29], [-0.53, 6.5, 42.2], [-1.28, 9.42, 42.19], [0.0, 0.48, 42.19], [-6.42, 6.23, 42.2], [-4.77, 8.53, 41.81], [-1.39, 3.8, 41.81], [2.96, 7.39, 41.81], [-5.03, 2.91, 41.81], [-4.36, 12.56, 40.87], [-6.66, 7.96, 40.87], [-2.06, 5.66, 40.87], [0.24, 10.26, 40.87], [-5.36, 4.81, 40.87], [1.24, 6.5, 40.87], [-1.06, 1.9, 40.87], [-3.06, 9.41, 40.88], [0.65, 2.79, 39.93], [-2.73, 7.51, 39.94], [-7.07, 3.93, 39.94], [0.92, 8.4, 39.94], [-3.58, 4.81, 39.56], [-2.83, 1.9, 39.56], [-4.12, 10.83, 39.55], [2.3, 5.08, 39.55], [-1.42, 9.97, 39.45], [-5.89, 6.45, 39.45], [4.07, 9.46, 39.45], [-0.4, 5.94, 39.45], [-0.91, 7.96, 38.71], [-7.81, 5.66, 38.71], [0.55, 4.36, 38.37], [2.23, 9.26, 38.37], [-2.37, 11.56, 38.37], [-4.05, 6.66, 38.37], [-5.51, 10.26, 38.03], [-3.21, 3.36, 38.03], [-5.0, 8.24, 37.29], [-0.53, 11.76, 37.29], [-1.29, 4.15, 37.29], [3.18, 7.67, 37.29], [-7.44, 4.2, 37.19], [1.02, 2.51, 37.19], [-2.3, 7.38, 37.19], [0.48, 8.53, 37.19], [-2.47, 1.63, 36.81], [-3.69, 10.71, 36.8], [-3.95, 5.09, 36.81], [1.87, 5.21, 36.8], [-2.06, 5.66, 35.87], [0.24, 10.26, 35.87], [-4.36, 12.56, 35.87], [-6.66, 7.96, 35.87], [1.54, 7.11, 35.86], [-5.66, 4.2, 35.87], [-3.36, 8.8, 35.86], [-0.76, 2.51, 35.87], [-1.65, 9.69, 34.93], [-0.43, 0.61, 34.93], [-0.17, 6.23, 34.93], [-5.99, 6.1, 34.93], [3.32, 7.11, 34.55], [-5.13, 8.8, 34.55], [-1.82, 3.93, 34.54], [-4.6, 2.78, 34.55], [0.88, 3.07, 34.45], [1.01, 8.76, 34.44], [-2.83, 7.16, 34.44], [-2.7, 12.85, 34.45], [-7.85, 5.65, 33.72], [-0.89, 7.99, 33.72], [-1.74, 11.26, 33.35], [-4.68, 6.99, 33.37], [-0.03, 4.66, 33.37], [2.85, 8.94, 33.36], [-3.18, 3.32, 33.02], [-5.54, 10.24, 33.02], [1.92, 10.53, 32.32], [1.77, 4.82, 32.24], [-3.6, 11.03, 32.31], [-3.74, 5.37, 32.2], [-0.42, 6.54, 32.24], [-1.23, 9.46, 32.18], [-0.02, 0.45, 32.16], [-6.46, 6.28, 32.27], [-4.79, 8.54, 31.81], [-1.39, 3.83, 31.8], [2.91, 7.36, 31.77], [-4.98, 2.93, 31.79], [-4.41, 12.49, 30.85], [-6.66, 7.92, 30.81], [-2.0, 5.79, 31.05], [0.3, 10.24, 30.82], [-5.5, 4.84, 31.02], [1.27, 6.43, 30.76], [-1.04, 1.89, 30.83], [-3.04, 9.42, 30.91], [0.67, 2.65, 29.82], [-2.62, 7.54, 30.12], [-7.1, 3.84, 30.1], [0.86, 8.32, 29.72], [-2.76, 1.79, 29.6], [-4.07, 10.77, 29.51], [2.24, 4.97, 29.45], [-1.33, 10.0, 29.38], [-5.79, 6.35, 29.58], [4.17, 9.31, 29.32], [-0.48, 5.84, 29.58], [-1.05, 7.85, 28.77], [-7.64, 5.59, 28.79], [2.3, 9.34, 28.35], [-2.36, 11.57, 28.44], [-6.84, 4.21, 27.43]], "largest_force_eV_per_A": 0.011}, "notes_on_the_results": {"warnings": ["Spin–orbit coupling may close or invert PbTe's gap, so its edges may be out by a few tenths of an eV.", "Alone, the slab of In₂O₃ has states deep in its gap, as a face that isn't fully reconstructed does. Its bare levels, the dipole and the work may therefore be far from a real surface's, and so may the line-up where the crystals hardly bond.", "In r²SCAN's narrower gaps the two crystals' bands overlap, so charge that passes between them may make the offsets too small.", "The joined cell has rearranged, moving an atom of Pb in PbTe by 2.0 Å, and another search could end elsewhere.", "Alone, the slab of In₂O₃ has rearranged, moving an atom of O by 3.0 Å. Its bare levels are that slab's, and the work is measured against it.", "The joined cell is the search's own, and wasn't started again from the lower bare film, so it may not be the lowest. A lower one would have a higher work, and could have another line-up and dipole.", "The comparison with measurements had each search's own bare slabs and joined cell, so it doesn't test a work that is found this way.", "The comparison with measurements had no search of the whole zone, and took every spin–orbit shift from r²SCAN, so it doesn't test how the edges of PbTe are found here."]}, "run_times": ["structure search with the learned potential PET-MAD and D3 (230 atoms): 921 s on 16 vCPUs (AMD EPYC).", "r²SCAN+rVV10 potentials and edges of a bulk crystal in our DFT code, 2 runs (2 to 40 atoms): 8 to 42 s each on 16 vCPUs (Intel Xeon).", "HSE06 band edges of a bulk crystal in our DFT code (2 atoms): 7 s on 16 vCPUs (AMD EPYC).", "HSE06 band edges of a bulk crystal in our DFT code (40 atoms): 15 s on 60 vCPUs (AMD EPYC).", "r²SCAN+rVV10 relaxation of a slab in our DFT code, 5 runs (70 to 230 atoms): 26 to 1,802 s each on 16 vCPUs (AMD EPYC, Intel Xeon).", "r²SCAN+rVV10 single point of a slab in our DFT code, 5 runs (70 to 230 atoms): 19 to 493 s each on 16 vCPUs (AMD EPYC, Intel Xeon).", "r²SCAN+rVV10 relaxation of the film that starts from the table's slab in our DFT code (160 atoms): 148 s on 16 vCPUs (Intel Xeon).", "r²SCAN+rVV10 single point of the film that starts from the table's slab in our DFT code (160 atoms): 136 s on 16 vCPUs (Intel Xeon).", "HSE06 band edges of PbTe, at listed points and over the zone, in our DFT code (2 atoms): 8 s on 16 vCPUs (AMD EPYC).", "HSE06 band edges of PbTe over the zone, without and with spin–orbit coupling, each started from r²SCAN, in our DFT code (2 atoms): 23 s on 16 vCPUs (Intel Xeon).", "HSE06 band edges of In₂O₃, at listed points and over the zone, in our DFT code (40 atoms): 23 s on 16 vCPUs (Intel Xeon)."]}